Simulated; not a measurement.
{"reaction": "Al(CH3CH(CH3)O)(CH3)2 + CH3OH → Al(CH3CH(CH3)O)(CH3O)(CH3) + CH4", "what": "Protolysis in the gas: the CH3O of CH3OH takes the place of CH3 on Al, and that leaves with its H.", "abbreviations": {"CH3CH(CH3)O": "isopropoxide"}, "about": "One reaction of two uncharged molecules in the gas. The first is a precursor for atomic layer or chemical vapour deposition, a fragment of one or the product of its earlier exchanges, and the other a co-reactant, etchant, by-product or radical that it may meet. Such reactions run where doses overlap, and are only analogues of those on a surface. The reaction was listed by rule, so the same pair may react faster in another way, and its molecules may never have been made. Each is taken as a monomer, though some, such as BH3 and many of Al's, dimerise. Formulas show which atoms are joined, and no multiple bonds.", "method": {"program": "PySCF 2.15.1, in Gaussian basis sets with density fitting. Elements beyond Kr have scalar-relativistic core potentials, and lighter ones no relativity.", "search": "The learned potential OrbMol-v2 searched each molecule's shapes, conformers and spins. It sought the path from random guesses with the bonds half made, and by drawing the free molecules together, and followed each saddle down on both sides. Isomers of one complex are taken to interconvert freely.", "structures": "The lowest few forms of each molecule and the lowest path's saddles were relaxed in ωB97X-D3(BJ), in def2-TZVP with def2-SVP on C and H. So were that path's intermediates, and the reactants' complex and the deepest one where the potential binds them by over 34 kJ/mol, in one whole spin. That functional also gave the harmonic vibrations (by finite differences), the dipoles, the Mayer bond orders and the Hirshfeld charges, whose free atoms are spherical, spin-restricted Hartree–Fock ones.", "energies": "Single points on those structures in def2-TZVPD, with no counterpoise correction. ωB97M-V is the main method, and each molecule has the spin that is lowest in it. Open shells are unrestricted, and so is a singlet saddle, pair's complex or molecule with a partly filled d shell, where ωB97X-D3(BJ) finds that lower. Those states were tested for stability only in that functional, from which the others start. The d⁰ molecules of Cr, Ru and Os were tested too, unless a doubt says otherwise, but are taken as open shells only where all four functionals prefer that by 8 kJ/mol or more, since exact exchange favours it. Other singlet molecules are restricted and untested. r²SCAN has no exact exchange, and usually puts barriers too low. Spin–orbit coupling is left out, but for the levels of free O, OH and halogen atoms, which are from separate first-order PBE0 runs in our DFT code.", "CCSD(T)": "On restricted Hartree–Fock orbitals with a frozen core, in def2-TZVPP, plus MP2's change on going to def2-QZVPP. It isn't extrapolated to a complete basis. Transition metals' outer s and p shells, and the d shells of Ga to Br and In to I, are correlated in these valence bases with no counterpoise correction, which overbinds their saddles and complexes (by up to 26 kJ/mol, or 39%, in a few tests in MP2).", "thermal_terms": "Ideal gases at 1 bar, of rigid rotors with unscaled harmonic vibrations, each in one conformer. The entropy of modes under about 100 cm⁻¹ is damped by Grimme's formula. All the methods share these terms.", "rates": "Transition-state theory from the free reactants over each saddle, with Eckart's tunnelling. That is in series with their meeting, as hard spheres 5 Å across, and with the products' parting, by detailed balance with such a meeting (or for a single product, with its falling apart at kT/h). They're forward rates, in the limit of high pressure, with any complex in a steady state. An error of 10 kJ/mol changes one eightfold at 300 °C. The shared entropies' error can be tenfold too, and isn't in the spread."}, "known_errors": ["Against measurements on small molecules, ωB97M-V missed three of our five marks. Its reaction enthalpies are off by 7 kJ/mol on average (8%) in 27 cases with no transition metal, which passed, and by 20 (24%) in 14 with one, which missed. Its 16 rates of abstraction are off threefold on average, which passed. Its 12 other rates are off twentyfold, and their changes between like cases by 106%, which missed. The worst are its only two of transition metals: Ti(NMe2)4 with NH3 is ten million times too slow, for no known reason, and Fe(CO)4 with H2, which changes spin, 20,000 times too fast. Its 20 activation energies are off by 7 kJ/mol (42%), which missed. In that order CCSD(T), which lacks that Ti case, is off by 6%, 16%, elevenfold, eightfold and 21%. Four more cases have no calculated rate. Nearly all the rates are of silanes and germanes, and none is of Mo, W, Ru, Rh or Ir, nor of an exchange between centres, a silylation, an addition to an oxo or a transfer of O.", "In 47 random cases with a rate, most of them small, a separate search from other random starts gave one over ten times higher in 1 (2%), by 300,000 times, and over ten times lower in 2.", "DFT refines only the potential's lowest saddle for a stage, unless that fails. "], "molecules": {"Al(CH3CH(CH3)O)(CH3)2": {"spin": "singlet", "reacting_bonds": ["Al–C 1.95 Å, order 1.08"], "charges_e": ["Al +0.61"], "dipole_D": 0.99, "symmetry_number": 1}, "CH3OH": {"spin": "singlet", "reacting_bonds": ["H–O 0.96 Å, order 0.98"], "dipole_D": 1.78, "symmetry_number": 1}, "Al(CH3CH(CH3)O)(CH3O)(CH3)": {"spin": "singlet", "reacting_bonds": ["Al–O 1.69 Å, order 1.16"], "charges_e": ["Al +0.64"], "dipole_D": 1.53, "symmetry_number": 1}, "CH4": {"spin": "singlet", "reacting_bonds": ["H–C 1.10 Å, order 1.00"], "dipole_D": 0.0, "symmetry_number": 12}}, "reaction_enthalpy_at_298_K_kJ_mol": {"ωB97M-V": -137.1, "PW6B95-D3(BJ)": -140.5, "PBE0-D3(BJ)": -131.8, "r²SCAN-D4": -141.4, "CCSD(T)": -139.1, "range": "9.6 kJ/mol, 7% of their mean size", "signs": "agree"}, "of_which_zero_point_kJ_mol": 1.7, "reaction_entropy_at_298_K_J_mol_K": -40.5, "ωB97M-V_reaction_free_energy_at_1_bar_kJ_mol": {"100 °C": -121.8, "200 °C": -117.5, "300 °C": -113.1, "400 °C": -108.6}, "paths": [{"whole_spin": "singlet", "tries": 208, "path": "The lowest found. A lower one may exist.", "stages": [{"saddle_between": "the reactants' complex and the products' complex, by descents on the potential, whose saddle is like this one", "imaginary_mode_cm-1": "1288i", "enthalpy_over_the_free_reactants_at_298_K_kJ_mol": {"ωB97M-V": -14.9, "PW6B95-D3(BJ)": -13.6, "PBE0-D3(BJ)": -22.9, "r²SCAN-D4": -33.8, "CCSD(T)": -12.3, "range": "21.5 kJ/mol, 110% of their mean size", "signs": "agree"}, "of_which_zero_point_kJ_mol": -3.6, "entropy_at_298_K_J_mol_K": -181.2, "parting": ["Al–C 2.12 Å, order 0.67", "H–O 1.20 Å, order 0.45"], "forming": ["Al–O 1.86 Å, order 0.65", "H–C 1.47 Å, order 0.39"], "other_bonds_between_the_two": ["Al–H 1.80 Å, order 0.15"], "charge_on_the_first_reactants_atoms_e": -0.02, "structure_Å": "Al 0.00 0.00 0.00; C 1.78 0.20 -1.13; H 1.99 0.19 -2.22; H 2.51 0.86 -0.65; H 2.00 -0.84 -0.81; C 0.22 0.51 1.86; H -0.76 0.57 2.38; H 0.83 -0.22 2.42; H 0.70 1.50 1.97; C -3.02 -1.63 0.39; H -2.98 -0.61 0.81; H -3.43 -1.56 -0.63; H -3.72 -2.22 1.01; C -1.63 -2.26 0.36; H -1.25 -2.30 1.40; C -1.66 -3.68 -0.19; H -0.65 -4.10 -0.20; H -2.31 -4.33 0.42; H -2.04 -3.67 -1.22; O -0.76 -1.47 -0.43; C -1.53 1.10 -2.19; H -2.52 0.98 -1.73; H -1.56 1.96 -2.88; H -1.30 0.18 -2.76; O -0.56 1.33 -1.17; H 0.55 0.96 -1.41"}], "lowest_complexes_found": [{"what": "the reactants' complex", "enthalpy_over_the_free_reactants_at_298_K_kJ_mol": {"ωB97M-V": -83.6, "PW6B95-D3(BJ)": -80.5, "PBE0-D3(BJ)": -81.2, "r²SCAN-D4": -85.7, "range": "5.2 kJ/mol, 6% of their mean size", "signs": "agree"}, "entropy_at_298_K_J_mol_K": -173.9, "parting": ["Al–C 1.96 Å, order 1.06", "H–O 0.98 Å, order 0.90"], "forming": ["Al–O 1.99 Å, order 0.46", "H–C 3.56 Å, order 0.00"], "charge_on_the_first_reactants_atoms_e": -0.26}]}], "rates": {"°C": [100, 200, 300, 400], "log10_rate_constant_cm3_per_molecule_and_s": {"ωB97M-V": [-13.8, -14.1, -14.3, -14.4], "PW6B95-D3(BJ)": [-14.0, -14.3, -14.4, -14.5], "PBE0-D3(BJ)": [-12.7, -13.2, -13.5, -13.7], "r²SCAN-D4": [-11.2, -12.0, -12.5, -12.9], "CCSD(T)": [-14.2, -14.4, -14.5, -14.6], "range": [3.0, 2.4, 2.0, 1.7]}, "ωB97M-V_log10_chance_per_collision": [-4.5, -4.8, -5.0, -5.1], "ωB97M-V_limited_at_300_°C_by": "a saddle", "ωB97M-V_tunnelling_factor_at_the_highest_saddle": [1.0, 1.0, 1.0, 1.0]}, "doubts": ["Some of these results are doubtful; see the notes after them."], "notes_on_the_results": {"doubts": ["Its highest saddle lies below the free reactants in electronic energy, where transition-state theory overstates the rate. No barrier was sought on the way into the complex before it."]}, "run_times": ["search over shapes, conformers and spins, with the learned potential OrbMol-v2, 4 runs (5 to 21 atoms): 9 to 70 s each on 4 vCPUs (AMD EPYC, Intel Xeon).", "ωB97X-D3(BJ) relaxations and vibrations, and single points in four functionals, in PySCF, 2 runs (20 to 21 atoms): 726 to 1,730 s each on 8 vCPUs (AMD EPYC, Intel Xeon).", "ωB97X-D3(BJ) relaxations and vibrations, and single points in four functionals, in PySCF, 2 runs (5 to 6 atoms): 15 to 31 s each on 4 vCPUs (AMD EPYC).", "search for a reaction's path, with the learned potential OrbMol-v2, 2 runs (26 atoms): 868 to 1,207 s each on 16 vCPUs (AMD EPYC).", "ωB97X-D3(BJ) saddle search and vibrations, and single points in four functionals, in PySCF (26 atoms): 1,404 s on 8 vCPUs (AMD EPYC).", "ωB97X-D3(BJ) relaxation of a complex, its vibrations, and single points in four functionals, in PySCF (26 atoms): 1,650 s on 8 vCPUs (AMD EPYC).", "CCSD(T) in a triple-zeta basis, and MP2 in that and a quadruple-zeta one, in PySCF, 2 runs (21 to 26 atoms): 2,976 to 7,542 s each on 32 vCPUs (AMD EPYC, Intel Xeon).", "CCSD(T) in a triple-zeta basis, and MP2 in that and a quadruple-zeta one, in PySCF (20 atoms): 2,099 s on 16 vCPUs (Intel Xeon).", "CCSD(T) in a triple-zeta basis, and MP2 in that and a quadruple-zeta one, in PySCF, 2 runs (5 to 6 atoms): 7 to 21 s each on 4 vCPUs (AMD EPYC)."]}